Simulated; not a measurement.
{"material": "Pnma YScO₃(100) on F-43m ScPtSb(110)", "family": "junctions of semiconductors and insulators", "design": {"substrate": "ScPtSb", "film": "YScO3", "fit": 1}, "method": "One abrupt interface between two stoichiometric slabs in vacuum, at 0 K, with the film strained to the substrate. Indices are on the axes of each space group's standard setting. Each crystal was relaxed beforehand in r²SCAN+rVV10 in VASP. The learned potential PET-MAD ranked its faces and endings, and with D3 chose the arrangement, and but for magnetic metals and some other magnets set the film's thinning and inner displacements and each slab's far face, which DFT holds as they are. r²SCAN+rVV10 in our DFT code (PAW, 480 eV, dipole correction) relaxed up to 6 Å on each side of the interface, and the same atoms of each slab alone, for up to three pairs of endings. The values are those of the pair with the highest work of separation less the cost of its two cuts, which is the potential's less what the bare slabs gain in DFT. Band edges are those of the unstrained bulk crystals in HSE06, plus any spin–orbit shift from r²SCAN in VASP, lined up by the atoms' potentials in each slab's middle, and followed to the interface along any field there.", "check_against_measurements": {"summary": "The valence offsets were compared with published measurements on 103 pairs, whatever face was measured, and the conduction offsets on 40, many of them derived from measured gaps. They were 0.91 and 0.93 eV off (root mean square). Half of the valence offsets were within 0.38 eV, but 19 missed by over 1 eV, and the worst by 3.9 eV. Sorted afterwards, those with a face that is said to be made neutral by a partly filled plane, or with a warning of a field, did no better than predicting no change, and those with a gap of over 6 eV were about 1.2 eV off. The work and the dipole are unchecked. About a fifth of the library was added after this comparison: most of its magnets, ordered alloys and semimetals, every crystal of over 24 atoms, and those with Pr, Nd or a noble gas.", "properties": {"valence offset": {"bar": "missed, with a mean error in a change of 0.92 eV, against a bar of 0.35 and 1.76 for predicting no change", "least_change_taken_as_resolved": "0.95 eV"}, "conduction offset": {"bar": "missed, with a mean error in a change of 0.70 eV, against a bar of 0.35 and 1.42 for predicting no change", "least_change_taken_as_resolved": "0.95 eV"}}}, "known_limit": "Our DFT code often warns that a k-mesh, which is shifted off Γ, lacks the crystal's symmetry. For 107 bulk crystals with that warning, the HSE06 gaps were within 0.1 eV of VASP's. Its effect on the slabs is untested.", "warnings": ["Nothing tests how far the two crystals would react in time, or whether this interface could be grown. Other faces, endings or oxygen contents can give very different values."], "caution": "Some of these results are doubtful; see the notes after them.", "substrate": {"formula": "ScPtSb", "space_group": "F-43m", "lattice_lengths_A": [6.338, 6.338, 6.338], "face": "(110)", "cells_in_the_ending": 1, "outer_planes_before_relaxing": "ScPtSb, ScPtSb at 2.2 Å", "on_the_relaxed_bare_face": "each element's outermost atom lies at a depth of 0.0 Å for Sb, 0.3 Å for Sc and 0.4 Å for Pt", "hse06_gap_eV": 0.78, "r2scan_rvv10_gap_without_spin_orbit_coupling_eV": 0.75, "spin_orbit_coupling_included": true, "bare_ionisation_energy_eV": 4.0, "bare_electron_affinity_eV": 3.23}, "film": {"formula": "YScO3", "space_group": "Pnma", "lattice_lengths_A": [5.715, 7.888, 5.417], "face": "(100)", "cells_in_the_ending": 1, "outer_planes_before_relaxing": "O₂, YO at 0.8 Å, Sc₂ at 1.1 Å, YO at 1.4 Å", "on_the_relaxed_bare_face": "each element's outermost atom lies at a depth of 0.0 Å for O, 0.7 Å for Y and 0.9 Å for Sc", "note": "The lattice lengths are the unstrained crystal's, and the bare levels the strained film's.", "hse06_gap_eV": 6.3, "r2scan_rvv10_gap_without_spin_orbit_coupling_eV": 5.03, "spin_orbit_coupling_included": true, "bare_ionisation_energy_eV": 7.13, "bare_electron_affinity_eV": 0.83}, "fit": "2 cells of YScO₃(100) on 3 of ScPtSb(110), with [010] along [1-1-2], in 85.2 Å² and 230 atoms; the film is strained by +1.3% and −1.6% in the plane and +0.1% along its normal", "values": {"valence_offset_eV": -3.51, "conduction_offset_eV": 2.01, "work_of_separation_J_per_m2": 1.29, "shortest_distance_across_A": 2.01, "interface_dipole_eV": -0.39, "alignment": "straddling (type I), with the lower conduction edge in ScPtSb and the higher valence edge in ScPtSb"}, "standard_errors": {}, "definitions": {"valence_offset_eV": "The film's valence edge less the substrate's.", "conduction_offset_eV": "The film's conduction edge less the substrate's.", "work_of_separation_J_per_m2": "The energy to part the interface into two relaxed slabs, with the film still strained.", "shortest_distance_across_A": "The shortest distance between an atom of the substrate and one of the film.", "interface_dipole_eV": "How far joining raises the film's levels against the substrate's, from where a common vacuum level puts them."}, "search": ["the learned potential PET-MAD, with D3's dispersion, relaxed 32 placings, and has a work of separation of 1.38 J/m² for this one", "ScPtSb ends, before relaxing and in one cell of its face, in ScPtSb, ScPtSb at 2.2 Å", "YScO₃ ends, before relaxing and in one cell of its face, in O₂, YO at 0.8 Å, Sc₂ at 1.1 Å, YO at 1.4 Å"], "other_endings": [], "bonding": "shortest distance across 2.01 Å (O–Sc, the film's atom first); contacts within 1.17 times their covalent radii and 0.7 Å of both atoms' shortest: O–Sc 3.5 per nm² at 2.01–2.11 Å, Y–Pt 2.3 per nm² at 3.10–3.60 Å, Y–Sb 3.5 per nm² at 3.13–3.72 Å, Sc–Pt 1.2 per nm² at 3.27 Å, Sc–Sb 1.2 per nm² at 3.28 Å", "structure": {"cell_A": [[4.482, 6.338, 0.0], [-8.964, 6.338, 0.0], [0.0, 0.0, 56.0]], "symbols": "Sc Pt Sb Sc Pt Sb Sc Pt Sb Sc Pt Sb Sc Pt Sb Sc Pt Sb Sc Pt Sb Sc Pt Sb Sc Pt Sb Sc Pt Sb Sc Pt Sb Sc Pt Sb Sc Pt Sb Sc Pt Sb Sc Pt Sb Sc Pt Sb Sc Pt Sb Sc Pt Sb Sc Pt Sb Sc Pt Sb Sc Pt Sb Sc Pt Sb Sc Pt Sb Sc Pt Sb Sc Pt Sb Sc Pt Sb Sc Pt Sb Sc Pt Sb Sc Pt Sb Sc Pt Sb O O Y O Sc Sc O Y O O O O Y O Sc Sc O Y O O O O Y O Sc Sc O Y O O O O Y O Sc Sc O Y O O O O Y O Sc Sc O Y O O O O Y O Sc Sc O Y O O O O Y O Sc Sc O Y O O O O Y O Sc Sc O Y O O O O Y O Sc Sc O Y O O O O Y O Sc Sc O Y O O O O Y O Sc Sc O Y O O O O Y O Sc Sc O Y O O O O Y O Sc Sc O Y O O O O Y O Sc Sc O Y O O", "substrate_atoms": 90, "positions_from_the_learned_potential_A": [[-2.24, 9.42, 7.62], [-4.48, 7.84, 7.71], [-2.24, 6.24, 7.34], [-4.48, 6.32, 9.76], [-2.24, 11.08, 9.77], [-4.48, 9.52, 9.78], [-2.24, 9.51, 12.01], [-4.48, 7.92, 12.01], [-2.24, 6.34, 12.01], [-4.48, 6.34, 14.25], [-2.24, 11.09, 14.25], [-4.48, 9.51, 14.25], [-2.24, 9.51, 16.49], [-4.48, 7.92, 16.49], [-2.24, 6.34, 16.49], [-4.48, 6.34, 18.73], [-2.24, 11.09, 18.73], [-4.48, 9.51, 18.73], [-2.24, 9.51, 20.97], [-4.48, 7.92, 20.97], [-2.24, 6.34, 20.97], [-4.49, 6.34, 23.21], [-6.73, 4.76, 23.2], [-4.49, 9.51, 23.21], [-2.24, 9.48, 25.4], [-4.49, 7.93, 25.45], [-2.28, 6.36, 25.43], [-4.52, 6.29, 27.85], [-2.18, 11.0, 27.46], [-4.45, 9.49, 27.71], [-6.72, 9.42, 7.62], [0.0, 1.5, 7.71], [-6.72, 6.24, 7.34], [-4.48, 12.66, 9.76], [2.24, 4.74, 9.77], [0.0, 3.18, 9.78], [2.24, 3.17, 12.01], [0.0, 1.58, 12.01], [-6.72, 6.34, 12.01], [0.0, 0.0, 14.25], [2.24, 4.75, 14.25], [-0.0, 3.17, 14.25], [2.24, 3.17, 16.49], [-0.0, 1.58, 16.49], [-6.72, 6.34, 16.49], [0.0, 0.0, 18.73], [2.24, 4.75, 18.73], [-0.0, 3.17, 18.73], [2.24, 3.17, 20.97], [-0.0, 1.58, 20.97], [-6.72, 6.34, 20.97], [4.48, 6.34, 23.21], [2.25, 4.76, 23.23], [0.01, 3.18, 23.2], [2.26, 3.24, 25.54], [0.03, 1.61, 25.41], [-6.71, 6.39, 25.43], [-8.81, 6.37, 27.75], [2.23, 4.91, 27.81], [0.03, 3.14, 27.7], [-2.24, 3.08, 7.62], [0.0, 7.84, 7.71], [2.24, 6.24, 7.34], [0.0, 6.32, 9.76], [-2.24, 4.74, 9.77], [-4.48, 3.18, 9.78], [-2.24, 3.17, 12.01], [-0.0, 7.92, 12.01], [2.24, 6.34, 12.01], [-0.0, 6.34, 14.25], [-2.24, 4.75, 14.25], [0.0, 9.51, 14.25], [-2.24, 3.17, 16.49], [-0.0, 7.92, 16.49], [2.24, 6.34, 16.49], [-0.0, 6.34, 18.73], [-2.24, 4.75, 18.73], [0.0, 9.51, 18.73], [-2.24, 3.17, 20.97], [-0.0, 7.92, 20.97], [2.24, 6.34, 20.97], [0.01, 6.32, 23.2], [-2.25, 4.76, 23.2], [-0.0, 9.5, 23.19], [-2.25, 3.11, 25.4], [-0.03, 7.88, 25.4], [2.26, 6.36, 25.51], [-0.13, 6.28, 27.76], [-2.29, 4.62, 27.41], [-0.01, 9.41, 27.68], [-4.8, 3.86, 48.66], [-2.39, 7.26, 48.66], [-3.06, 5.18, 47.98], [1.01, 7.05, 48.25], [0.6, 5.12, 47.8], [-1.78, 1.76, 47.8], [-4.8, 6.41, 47.63], [-0.67, 8.24, 47.65], [-2.87, 3.3, 46.71], [-1.22, 5.63, 46.71], [-5.79, 4.14, 46.04], [-2.99, 8.1, 46.04], [-0.86, 3.62, 45.38], [-0.14, 7.87, 45.38], [-1.83, 6.71, 45.01], [-4.09, 3.51, 45.01], [-3.55, 5.53, 44.76], [-2.91, 9.83, 44.62], [-2.43, 3.0, 43.87], [-0.79, 5.32, 43.87], [-5.26, 3.72, 43.25], [-2.42, 7.73, 43.25], [-2.91, 5.08, 42.51], [0.92, 7.12, 42.48], [0.38, 5.13, 42.15], [-1.86, 1.96, 42.15], [-4.64, 6.3, 41.82], [-0.82, 8.35, 41.79], [-2.95, 3.36, 41.05], [-1.3, 5.69, 41.05], [-5.78, 4.11, 40.39], [-2.94, 8.11, 40.39], [-0.82, 3.59, 39.65], [-0.16, 7.88, 39.62], [-1.86, 6.71, 39.29], [-4.1, 3.54, 39.29], [-3.56, 5.54, 38.96], [-2.91, 9.83, 38.93], [-2.42, 2.98, 38.19], [-0.78, 5.31, 38.19], [-5.26, 3.72, 37.53], [-2.42, 7.73, 37.53], [-2.91, 5.08, 36.79], [0.92, 7.12, 36.76], [0.38, 5.13, 36.43], [-1.86, 1.96, 36.43], [-4.64, 6.3, 36.1], [-0.82, 8.35, 36.07], [-2.95, 3.36, 35.33], [-1.3, 5.69, 35.33], [-5.78, 4.13, 34.67], [-2.9, 8.07, 34.72], [-0.76, 3.6, 33.94], [-0.24, 7.91, 33.82], [-1.89, 6.69, 33.6], [-4.12, 3.58, 33.54], [-3.6, 5.54, 33.11], [-2.94, 9.74, 33.23], [-2.38, 2.71, 32.77], [-0.86, 5.34, 32.42], [-1.04, 10.13, 31.9], [-2.49, 7.64, 31.69], [-2.8, 5.4, 30.93], [1.01, 7.11, 31.06], [0.38, 5.13, 30.78], [-1.99, 2.18, 30.89], [-4.64, 6.32, 29.93], [-0.67, 8.36, 30.58], [-3.37, 3.45, 30.32], [-1.07, 6.19, 29.57], [-0.32, 0.69, 48.66], [2.09, 4.09, 48.66], [1.42, 2.01, 47.98], [-3.47, 10.22, 48.25], [-3.89, 8.29, 47.8], [-6.26, 4.92, 47.8], [-0.32, 3.24, 47.63], [-5.15, 11.41, 47.65], [-7.35, 6.47, 46.71], [-5.71, 8.8, 46.71], [-1.31, 0.97, 46.04], [1.49, 4.93, 46.04], [-5.34, 6.79, 45.38], [-4.63, 11.04, 45.38], [-6.31, 9.88, 45.01], [-8.57, 6.68, 45.01], [0.93, 2.36, 44.76], [1.57, 6.66, 44.62], [-6.91, 6.17, 43.87], [-5.27, 8.49, 43.87], [-0.78, 0.55, 43.25], [2.06, 4.56, 43.25], [-7.39, 8.25, 42.51], [-3.57, 10.29, 42.48], [-4.11, 8.29, 42.15], [-6.35, 5.13, 42.15], [-0.16, 3.13, 41.82], [-5.3, 11.52, 41.79], [-7.43, 6.53, 41.05], [-5.78, 8.86, 41.05], [-1.3, 0.94, 40.39], [1.54, 4.94, 40.39], [-5.3, 6.76, 39.65], [-4.64, 11.05, 39.62], [-6.34, 9.88, 39.29], [-8.59, 6.71, 39.29], [0.92, 2.37, 38.96], [1.58, 6.66, 38.93], [-6.91, 6.15, 38.19], [-5.26, 8.48, 38.19], [-0.78, 0.55, 37.53], [2.06, 4.56, 37.53], [-7.39, 8.25, 36.79], [-3.57, 10.29, 36.76], [-4.11, 8.29, 36.43], [-6.35, 5.13, 36.43], [-0.16, 3.13, 36.1], [-5.3, 11.52, 36.07], [-7.43, 6.53, 35.33], [-5.78, 8.86, 35.33], [-1.24, 0.88, 34.72], [1.55, 4.92, 34.71], [-5.31, 6.74, 33.96], [-4.62, 11.08, 33.84], [-6.34, 9.86, 33.56], [-8.58, 6.71, 33.58], [0.96, 2.35, 33.22], [1.61, 6.71, 33.28], [-6.87, 6.29, 32.28], [-4.94, 8.5, 32.73], [-0.76, 0.59, 31.79], [1.96, 4.77, 32.01], [1.18, 1.79, 30.96], [-3.52, 10.2, 31.0], [-4.36, 8.31, 30.79], [-6.45, 5.16, 30.66], [-0.34, 3.28, 30.66], [-5.34, 11.33, 30.56], [-8.03, 6.3, 29.61], [-6.04, 9.15, 30.35]], "relaxed_positions_A": [[-2.24, 9.42, 7.62], [-4.48, 7.84, 7.71], [-2.24, 6.24, 7.34], [-4.48, 6.32, 9.76], [-2.24, 11.08, 9.77], [-4.48, 9.52, 9.78], [-2.24, 9.51, 12.01], [-4.48, 7.92, 12.01], [-2.24, 6.34, 12.01], [-4.48, 6.34, 14.25], [-2.24, 11.09, 14.25], [-4.48, 9.51, 14.25], [-2.24, 9.51, 16.49], [-4.48, 7.92, 16.49], [-2.24, 6.34, 16.49], [-4.48, 6.34, 18.73], [-2.24, 11.09, 18.73], [-4.48, 9.51, 18.73], [-2.24, 9.51, 20.97], [-4.48, 7.92, 20.97], [-2.24, 6.34, 20.97], [-4.48, 6.32, 23.21], [-6.72, 4.75, 23.19], [-4.49, 9.5, 23.22], [-2.24, 9.48, 25.42], [-4.49, 7.89, 25.42], [-2.26, 6.35, 25.43], [-4.51, 6.29, 27.83], [-2.16, 11.0, 27.47], [-4.44, 9.46, 27.7], [-6.72, 9.42, 7.62], [0.0, 1.5, 7.71], [-6.72, 6.24, 7.34], [-4.48, 12.66, 9.76], [2.24, 4.74, 9.77], [0.0, 3.18, 9.78], [2.24, 3.17, 12.01], [0.0, 1.58, 12.01], [-6.72, 6.34, 12.01], [0.0, 0.0, 14.25], [2.24, 4.75, 14.25], [0.0, 3.17, 14.25], [2.24, 3.17, 16.49], [0.0, 1.58, 16.49], [-6.72, 6.34, 16.49], [0.0, 0.0, 18.73], [2.24, 4.75, 18.73], [0.0, 3.17, 18.73], [2.24, 3.17, 20.97], [0.0, 1.58, 20.97], [-6.72, 6.34, 20.97], [4.48, 6.32, 23.21], [2.25, 4.76, 23.23], [0.02, 3.17, 23.21], [2.27, 3.19, 25.53], [0.03, 1.57, 25.39], [-6.7, 6.37, 25.43], [-8.81, 6.35, 27.74], [2.24, 4.9, 27.78], [0.04, 3.16, 27.65], [-2.24, 3.08, 7.62], [0.0, 7.84, 7.71], [2.24, 6.24, 7.34], [0.0, 6.32, 9.76], [-2.24, 4.74, 9.77], [-4.48, 3.18, 9.78], [-2.24, 3.17, 12.01], [0.0, 7.92, 12.01], [2.24, 6.34, 12.01], [0.0, 6.34, 14.25], [-2.24, 4.75, 14.25], [0.0, 9.51, 14.25], [-2.24, 3.17, 16.49], [0.0, 7.92, 16.49], [2.24, 6.34, 16.49], [0.0, 6.34, 18.73], [-2.24, 4.75, 18.73], [0.0, 9.51, 18.73], [-2.24, 3.17, 20.97], [0.0, 7.92, 20.97], [2.24, 6.34, 20.97], [0.0, 6.31, 23.21], [-2.24, 4.75, 23.19], [-0.0, 9.5, 23.19], [-2.25, 3.13, 25.41], [-0.01, 7.87, 25.37], [2.25, 6.36, 25.51], [-0.13, 6.28, 27.76], [-2.3, 4.64, 27.43], [0.0, 9.39, 27.67], [-4.81, 3.87, 48.66], [-2.4, 7.27, 48.66], [-3.07, 5.19, 47.98], [1.01, 7.07, 48.25], [0.59, 5.13, 47.8], [-1.79, 1.77, 47.8], [-4.81, 6.42, 47.63], [-0.68, 8.26, 47.65], [-2.88, 3.31, 46.71], [-1.23, 5.64, 46.71], [-5.8, 4.15, 46.04], [-3.0, 8.11, 46.04], [-0.87, 3.64, 45.38], [-0.15, 7.89, 45.38], [-1.84, 6.72, 45.01], [-4.1, 3.52, 45.01], [-3.56, 5.54, 44.76], [-2.92, 9.84, 44.62], [-2.44, 3.01, 43.87], [-0.8, 5.33, 43.87], [-5.27, 3.74, 43.25], [-2.43, 7.74, 43.25], [-2.91, 5.09, 42.51], [0.91, 7.13, 42.48], [0.37, 5.14, 42.15], [-1.87, 1.97, 42.15], [-4.65, 6.31, 41.82], [-0.83, 8.36, 41.79], [-2.96, 3.37, 41.05], [-1.31, 5.7, 41.05], [-5.79, 4.12, 40.39], [-2.95, 8.13, 40.39], [-0.83, 3.6, 39.65], [-0.17, 7.9, 39.62], [-1.87, 6.72, 39.29], [-4.11, 3.55, 39.29], [-3.57, 5.55, 38.96], [-2.91, 9.84, 38.93], [-2.43, 2.99, 38.19], [-0.78, 5.32, 38.19], [-5.27, 3.74, 37.53], [-2.43, 7.74, 37.53], [-2.91, 5.09, 36.79], [0.91, 7.13, 36.76], [0.37, 5.14, 36.43], [-1.87, 1.97, 36.43], [-4.65, 6.31, 36.1], [-0.83, 8.36, 36.07], [-2.96, 3.37, 35.33], [-1.31, 5.7, 35.33], [-5.79, 4.14, 34.68], [-2.92, 8.08, 34.73], [-0.76, 3.6, 33.93], [-0.26, 7.93, 33.83], [-1.91, 6.71, 33.59], [-4.12, 3.59, 33.53], [-3.62, 5.56, 33.11], [-2.95, 9.74, 33.21], [-2.38, 2.7, 32.79], [-0.87, 5.36, 32.44], [-1.06, 10.15, 31.91], [-2.51, 7.66, 31.69], [-2.81, 5.42, 30.91], [0.97, 7.13, 31.12], [0.35, 5.15, 30.82], [-2.01, 2.18, 30.88], [-4.66, 6.34, 29.93], [-0.69, 8.37, 30.56], [-3.39, 3.46, 30.36], [-1.06, 6.2, 29.58], [-0.32, 0.7, 48.66], [2.08, 4.1, 48.66], [1.41, 2.02, 47.98], [-3.48, 10.24, 48.25], [-3.89, 8.3, 47.8], [-6.27, 4.94, 47.8], [-0.32, 3.25, 47.63], [-5.16, 11.42, 47.65], [-7.36, 6.48, 46.71], [-5.71, 8.81, 46.71], [-1.32, 0.98, 46.04], [1.49, 4.94, 46.04], [-5.35, 6.8, 45.38], [-4.63, 11.05, 45.38], [-6.32, 9.89, 45.01], [-8.58, 6.69, 45.01], [0.93, 2.37, 44.76], [1.57, 6.67, 44.62], [-6.92, 6.18, 43.87], [-5.28, 8.5, 43.87], [-0.79, 0.57, 43.25], [2.05, 4.57, 43.25], [-7.4, 8.26, 42.51], [-3.57, 10.3, 42.48], [-4.11, 8.31, 42.15], [-6.35, 5.14, 42.15], [-0.17, 3.14, 41.82], [-5.31, 11.53, 41.79], [-7.44, 6.54, 41.05], [-5.79, 8.87, 41.05], [-1.31, 0.95, 40.39], [1.53, 4.96, 40.39], [-5.31, 6.77, 39.65], [-4.65, 11.06, 39.62], [-6.35, 9.89, 39.29], [-8.59, 6.72, 39.29], [0.91, 2.38, 38.96], [1.57, 6.67, 38.93], [-6.91, 6.16, 38.19], [-5.27, 8.49, 38.19], [-0.79, 0.57, 37.53], [2.05, 4.57, 37.53], [-7.4, 8.26, 36.79], [-3.57, 10.3, 36.76], [-4.11, 8.31, 36.43], [-6.35, 5.14, 36.43], [-0.17, 3.14, 36.1], [-5.31, 11.53, 36.07], [-7.44, 6.54, 35.33], [-5.79, 8.87, 35.33], [-1.24, 0.89, 34.74], [1.55, 4.93, 34.72], [-5.32, 6.76, 33.96], [-4.62, 11.09, 33.83], [-6.34, 9.88, 33.54], [-8.59, 6.73, 33.57], [0.96, 2.36, 33.22], [1.59, 6.73, 33.29], [-6.88, 6.3, 32.29], [-4.94, 8.51, 32.73], [-0.77, 0.61, 31.78], [1.95, 4.81, 32.01], [1.15, 1.8, 30.93], [-3.53, 10.22, 30.98], [-4.38, 8.33, 30.77], [-6.44, 5.19, 30.68], [-0.37, 3.3, 30.71], [-5.34, 11.35, 30.56], [-8.0, 6.3, 29.59], [-6.07, 9.2, 30.37]], "largest_force_eV_per_A": 0.033}, "notes_on_the_results": {"warnings": ["The joined cell has next to no gap in r²SCAN, so the offsets depend on how the states there are filled."]}, "run_times": ["structure search with the learned potential PET-MAD and D3 (230 atoms): 347 s on 16 vCPUs (Intel Xeon).", "r²SCAN+rVV10 potentials and edges of a bulk crystal in our DFT code, 2 runs (3 to 20 atoms): 5 to 13 s each on 16 vCPUs (AMD EPYC).", "HSE06 band edges of a bulk crystal in our DFT code (3 atoms): 10 s on 16 vCPUs (AMD EPYC).", "HSE06 band edges of a bulk crystal in our DFT code (20 atoms): 14 s on 60 vCPUs (AMD EPYC).", "r²SCAN+rVV10 relaxation of a slab in our DFT code, 3 runs (90 to 230 atoms): 108 to 1,126 s each on 16 vCPUs (AMD EPYC).", "r²SCAN+rVV10 single point of a slab in our DFT code, 3 runs (90 to 230 atoms): 46 to 510 s each on 16 vCPUs (AMD EPYC)."]}